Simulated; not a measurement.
{"property": "how strain changes a point defect's energies", "host": "orthorhombic Si2N2O", "formula": "Si2N2O", "defect": "Bi on a site of Si", "symbol": "Bi_Si", "method": "Plane-wave PAW DFT, in a supercell of 160 sites with one k-point away from Γ, Gaussian smearing of 0.01 eV and no symmetry, at 0 K and without vibrations, dispersion or spin–orbit coupling. Each charge starts from its own lowest site, structure and spin, which a search of many sites, rebonded shapes and random moves had found in r²SCAN and HSE06, without strain. HSE06 relaxed the atoms to 0.005 eV/Å without strain, and to 0.01 at each strain of the series. DD-r²SCAN and r²SCAN each moved the atoms again, without strain. Each method has its own lattice and elastic constants, and its cutoff's middle is 510 eV in HSE06, 570 eV in DD-r²SCAN and 570 eV in r²SCAN. DD-r²SCAN is a dielectric-dependent global hybrid on r²SCAN, whose 31.1% of exact exchange is the inverse of r²SCAN's optical permittivity. Each relaxed cell was searched for lower electronic states, with an open shell's net spin held. A strained one starts from the unstrained structure and magnetic order, so another form may come lower under strain. Dipoles come from the stress less the perfect supercell's, averaged over the defect's own symmetry. Charged formation energies have Kumagai and Oba's correction, with r²SCAN's static permittivity and its slope in the strain. Their dipoles take the band edge's own slope, in place of the program's estimated offset.", "known_error": "Against measurements, and as a share of their mean size, HSE06 missed the volumes of 12 dopants in Si, Ge, GaAs and diamond by 20% on average, the pressure shifts of 16 levels in Si, Ge, GaAs and InP by 19%, and the traceless dipoles of 6 defects in Si and diamond by 26%, with every clear sign right. Most of those levels' shifts are largely the band's own. No other host was checked, and so no oxide or nitride.", "definitions": "Strain and stress are positive in tension. The conventional cell's a lies along x and its b in the plane of x and y, and tensors are listed as xx, yy, zz, yz, xz and xy. The elastic dipole is minus the formation energy's slope in the strain, with the atoms' chemical potentials fixed. The relaxation volume is that energy's slope in the pressure, where 1 Å³ is 6.24 meV/GPa. It's the crystal's change of volume at a fixed number of sites. An atom's listed neighbours are only its nearest, and may leave out bonds that are over about a tenth longer. A charged defect's values depend on where its electrons go, and have the Fermi level tied to the valence band's top unless they name the conduction band. Where a strain splits either edge, dipoles and slopes take its mean, while the series takes the highest valence state and the lowest conduction one. Under biaxial strain the crystal is a film on the named plane with a free face, and under uniaxial stress a bar along the named direction with free sides, both by linear elasticity. The values hold only for the printed form and its copies under the host's symmetry. Any form on an unlike site or along an unlike bond wasn't strained, though it can lie close in energy and have slopes of the other sign.", "notes": ["At the charge -1: The search had doubts of its own about this state, such as a rearranged host or a poor fit to a point charge.", "By the search it can also take the charge -3, at which it wasn't strained.", "All the methods share a supercell and k-point that needn't have the host's symmetry. Where an unpaired electron has nearly equal orbitals to choose from, that can pick one or turn the dipole."], "host_crystal": {"space_group": "Cmc2_1", "a_b_c_Å": {"HSE06": [8.887, 5.506, 4.857], "DD-r²SCAN": [8.832, 5.474, 4.829], "r²SCAN": [8.885, 5.501, 4.856]}, "volume_per_atom_Å3": {"HSE06": 11.88, "DD-r²SCAN": 11.67, "r²SCAN": 11.87}, "bulk_modulus_GPa": {"HSE06": 143, "DD-r²SCAN": 147, "r²SCAN": 134}, "elastic_constants_in_HSE06_GPa": {"C11": 337, "C12": 91, "C13": 59, "C22": 260, "C23": 39, "C33": 337, "C44": 143, "C55": 64, "C66": 80}, "band_gap_eV": {"HSE06": 6.59, "DD-r²SCAN": 8.2, "r²SCAN": 5.63}, "gap_under_pressure_meV_per_GPa": {"HSE06": 57.8, "DD-r²SCAN": 63.2, "r²SCAN": 66.4}, "dipole_to_add_per_unit_charge_for_the_conduction_band_in_HSE06_eV": [11.1, 5.8, 9.1, 0.0, 0.0, 0.0]}, "states": [{"charge": 1, "net_spin_μB": 0, "structure_in_HSE06": {"point_group_within_0.1_Å": "1", "in_words": "One Bi has 1 O at 1.97 Å and 3 N at 2.00 to 2.02 Å, and lies on a site of Si, which in the perfect crystal has 4 neighbours at a mean 1.70 Å. The host's other largest moves are O by 0.55 Å.", "nearest_atoms_Å": ["Bi 0.00 0.00 0.00", "O 1.81 0.61 -0.47", "N -0.49 -0.23 1.93", "N -1.26 1.30 -0.87", "N -0.43 -1.79 -0.85"]}, "Bader_charges_and_volumes_in_HSE06": "Bi +2.32 e and 15.7 Å³; the perfect host's N -2.39 e and 17.4 Å³; the perfect host's O -1.69 e and 17.7 Å³; the perfect host's Si +3.24 e and 3.0 Å³", "elastic_dipole_eV": {"HSE06": [9.6, 7.4, 8.8, -1.7, -1.5, 0.3], "DD-r²SCAN": [9.1, 7.0, 9.0, -1.7, -1.6, 0.3], "r²SCAN": [9.2, 5.9, 8.2, -1.7, -1.7, 0.4]}, "relaxation_volume_Å3": {"HSE06": 9.5, "DD-r²SCAN": 9.0, "r²SCAN": 9.0}, "relaxation_volume_with_the_Fermi_level_at_the_conduction_band_Å3": {"HSE06": 18.7, "DD-r²SCAN": 19.1, "r²SCAN": 19.7}, "slopes_of_the_formation_energy": {"meV_per_%_of_biaxial_strain": {"(0 0 1)": {"HSE06": -145, "DD-r²SCAN": -138, "r²SCAN": -131}}, "meV_per_%_of_strain_under_uniaxial_stress": {"[1 0 0]": {"HSE06": -60, "DD-r²SCAN": -57, "r²SCAN": -63}}}}, {"charge": 0, "net_spin_μB": 1, "structure_in_HSE06": {"point_group_within_0.04_Å": "1", "in_words": "One Bi has 3 N at 2.10 to 2.12 Å and 1 O at 2.10 Å, and lies 0.36 Å from a site of Si, which in the perfect crystal has 4 neighbours at a mean 1.70 Å. One O lies between the sites, with 1 Si at 1.63 Å and 1 Bi at 2.10 Å. A site of O, which in the perfect crystal has 2 neighbours at a mean 1.62 Å, is empty, with 1 Bi at 1.31 Å and 1 Si at 1.90 Å from its middle. The host's other largest moves are N by 0.48 Å, N by 0.34 Å and Si by 0.33 Å. The largest moments, in μB, are 0.28 on O, 0.22 on Bi and 0.20 on N.", "nearest_atoms_Å": ["O 0.80 0.36 -0.46", "Bi -1.03 -0.25 0.38", "Si 2.11 -0.34 0.20", "N -2.50 0.94 -0.52", "N -1.88 -0.63 2.27", "N -1.68 -2.06 -0.50", "N 3.20 0.82 -0.45"]}, "Bader_charges_and_volumes_in_HSE06": "Bi +1.99 e and 18.4 Å³; O -1.38 e and 16.5 Å³", "elastic_dipole_eV": {"HSE06": [18.6, 8.6, 11.9, -2.3, -5.2, 0.9], "DD-r²SCAN": [18.9, 8.3, 12.0, -2.4, -6.0, 0.6], "r²SCAN": [18.3, 7.9, 11.8, -2.3, -5.2, 1.1]}, "relaxation_volume_Å3": {"HSE06": 13.7, "DD-r²SCAN": 13.3, "r²SCAN": 14.2}, "slopes_of_the_formation_energy": {"meV_per_%_of_biaxial_strain": {"(0 0 1)": {"HSE06": -237, "DD-r²SCAN": -240, "r²SCAN": -233}}, "meV_per_%_of_strain_under_uniaxial_stress": {"[1 0 0]": {"HSE06": -141, "DD-r²SCAN": -146, "r²SCAN": -145}}}}, {"charge": -1, "net_spin_μB": 0, "structure_in_HSE06": {"point_group_within_0.1_Å": "1", "in_words": "One Bi has 3 N at 2.16 to 2.25 Å and 1 O at 2.17 Å, and lies 0.61 Å from a site of Si, which in the perfect crystal has 4 neighbours at a mean 1.70 Å. One O lies between the sites, with 1 Si at 1.60 Å and 1 Bi at 2.17 Å. A site of O, which in the perfect crystal has 2 neighbours at a mean 1.62 Å, is empty, with 1 Bi at 1.23 Å and 1 Si at 1.90 Å from its middle. The host's other largest moves are N by 0.47 Å, N by 0.45 Å, Si by 0.35 Å and N by 0.32 Å.", "nearest_atoms_Å": ["O 0.78 0.02 -0.72", "Bi -0.96 0.03 0.58", "Si 2.05 -0.34 0.18", "N -2.60 1.01 -0.45", "N -2.10 -0.63 2.34", "N -1.66 -1.89 -0.36", "N 3.13 0.88 -0.38"]}, "Bader_charges_and_volumes_in_HSE06": "Bi +1.79 e and 20.6 Å³; O -1.55 e and 15.7 Å³", "elastic_dipole_eV": {"HSE06": [25.7, 10.9, 15.3, -4.7, -8.3, -4.0], "DD-r²SCAN": [27.0, 11.2, 15.6, -4.9, -9.1, -4.7], "r²SCAN": [26.1, 10.9, 15.6, -4.6, -8.4, -4.3]}, "relaxation_volume_Å3": {"HSE06": 18.1, "DD-r²SCAN": 18.2, "r²SCAN": 19.6}, "relaxation_volume_with_the_Fermi_level_at_the_conduction_band_Å3": {"HSE06": 8.8, "DD-r²SCAN": 8.1, "r²SCAN": 9.0}, "slopes_of_the_formation_energy": {"meV_per_%_of_biaxial_strain": {"(0 0 1)": {"HSE06": -322, "DD-r²SCAN": -340, "r²SCAN": -332}}, "meV_per_%_of_strain_under_uniaxial_stress": {"[1 0 0]": {"HSE06": -201, "DD-r²SCAN": -214, "r²SCAN": -209}}}}], "levels": [{"transition": "(+1/0)", "above_the_valence_band_eV": {"HSE06": 1.9, "DD-r²SCAN": 2.8, "r²SCAN": 1.15}, "growth_of_its_distance_from_the_valence_band_meV_per_GPa": {"HSE06": 26, "DD-r²SCAN": 27, "r²SCAN": 32}, "growth_of_its_distance_from_the_conduction_band_meV_per_GPa": {"HSE06": 31, "DD-r²SCAN": 36, "r²SCAN": 34}}, {"transition": "(0/-1)", "above_the_valence_band_eV": {"HSE06": 2.48, "DD-r²SCAN": 3.41, "r²SCAN": 1.87}, "growth_of_its_distance_from_the_valence_band_meV_per_GPa": {"HSE06": 27, "DD-r²SCAN": 30, "r²SCAN": 34}, "growth_of_its_distance_from_the_conduction_band_meV_per_GPa": {"HSE06": 31, "DD-r²SCAN": 33, "r²SCAN": 33}}], "agreement_of_the_methods": "Each of the defect's volumes and slopes has 3 methods. Of the 15 that aren't close to zero, they agree on every sign, and their range is a median 7% of the largest size. They agree on the order of the charges' volumes.", "series_in_HSE06": {"hydrostatic_pressure": {"volume_change_%": [-1.5, 0.0, 1.5], "pressure_GPa": [2.08, 0.0, -2.21], "band_gap_eV": [6.716, 6.587, 6.467], "charge_+1": {"change_in_formation_energy_meV": [113, 0, -144], "the_same_at_the_conduction_band_meV": [242, 0, -264], "mean_distance_from_Bi_to_its_1_nearest_O_Å": [1.965, 1.967, 1.969]}, "charge_0": {"change_in_formation_energy_meV": [175, 0, -194], "mean_distance_from_Bi_to_its_3_nearest_N_Å": [2.102, 2.106, 2.111]}, "charge_-1": {"change_in_formation_energy_meV": [242, 0, -245], "mean_distance_from_Bi_to_its_3_nearest_N_Å": [2.199, 2.203, 2.207]}, "(+1/0)_above_the_valence_band_eV": [1.962, 1.901, 1.851], "(0/-1)_above_the_valence_band_eV": [2.544, 2.477, 2.426]}, "biaxial_strain_on_(0 0 1)": {"strain_%": [-2.0, -1.0, 0.0, 1.0, 2.0], "stress_GPa": [-6.86, -3.59, 0.0, 3.87, 7.85], "volume_change_per_unit_strain": 1.71, "band_gap_eV": [6.892, 6.735, 6.587, 6.447, 6.306], "rise_of_the_valence_top_beyond_its_mean_slope_meV": [-27, -7, 0, -6, -22], "charge_+1": {"change_in_formation_energy_meV": [166, 113, 0, -179, -413], "the_same_at_the_conduction_band_meV": [471, 261, 0, -319, -694], "mean_distance_from_Bi_to_its_1_nearest_O_Å": [1.961, 1.964, 1.967, 1.971, 1.975]}, "charge_0": {"change_in_formation_energy_meV": [402, 218, 0, -257, -554], "mean_distance_from_Bi_to_its_3_nearest_N_Å": [2.098, 2.102, 2.106, 2.111, 2.118]}, "charge_-1": {"change_in_formation_energy_meV": [637, 322, 0, -328, -672], "mean_distance_from_Bi_to_its_3_nearest_N_Å": [2.195, 2.197, 2.203, 2.209, 2.216]}, "(+1/0)_above_the_valence_band_eV": [2.136, 2.006, 1.901, 1.822, 1.759], "(0/-1)_above_the_valence_band_eV": [2.712, 2.581, 2.477, 2.406, 2.359]}, "uniaxial_stress_along_[1 0 0]": {"strain_%": [-1.0, 0.0, 1.0], "stress_GPa": [-2.97, 0.0, 3.0], "volume_change_per_unit_strain": 0.53, "band_gap_eV": [6.659, 6.587, 6.501], "charge_+1": {"change_in_formation_energy_meV": [54, 0, -65], "the_same_at_the_conduction_band_meV": [126, 0, -152], "mean_distance_from_Bi_to_its_1_nearest_O_Å": [1.964, 1.967, 1.97]}, "charge_0": {"change_in_formation_energy_meV": [135, 0, -147], "mean_distance_from_Bi_to_its_3_nearest_N_Å": [2.105, 2.106, 2.108]}, "charge_-1": {"change_in_formation_energy_meV": [194, 0, -207], "mean_distance_from_Bi_to_its_3_nearest_N_Å": [2.2, 2.203, 2.205]}, "(+1/0)_above_the_valence_band_eV": [1.981, 1.901, 1.819], "(0/-1)_above_the_valence_band_eV": [2.536, 2.477, 2.417]}}, "run_times": ["HSE06 relaxation and search for lower states of the perfect supercell, in the DFT code (160 atoms): 24 s on one H200.", "HSE06 relaxation and search for lower states, in the DFT code, 3 runs (160 atoms): 25 to 31 s each on one H100.", "HSE06 relaxations and searches for lower states under strain of the perfect supercell, in the DFT code, 3 runs (160 atoms): 44 to 80 s each on one H200.", "HSE06 relaxations and searches for lower states under strain, in the DFT code, 3 runs (160 atoms): 147 to 167 s each on one H100.", "DD-r²SCAN relaxation and search for lower states of the perfect supercell, in the DFT code (160 atoms): 47 s on one H200.", "DD-r²SCAN relaxation and search for lower states, in the DFT code, 3 runs (160 atoms): 35 to 45 s each on one H100.", "r²SCAN relaxation and search for lower states of the perfect supercell, in the DFT code (160 atoms): 101 s on 8 vCPUs (AMD EPYC).", "r²SCAN relaxation and search for lower states, in the DFT code, 3 runs (160 atoms): 140 to 318 s each on 8 vCPUs (AMD EPYC 9755)."]}